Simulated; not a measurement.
{"formula": "RbEuZrF7", "space_group": "Cmcm", "property": "Bader charges", "method": {"name": "r²SCAN, with Bader's analysis of the density", "program": "our DFT code", "known_error": "In our tests on over 100 crystals, our DFT code's and VASP's mean charges of an element differed by 0.01 e in the median, and by about 0.3 e at most, in perchlorates, where our DFT code's match a calculation with all the electrons."}, "notes": ["A Bader charge is not an oxidation state: in a salt it's usually smaller, and in an alloy it also counts how the atoms share the space.", "Our own script averages the atoms' charges, and gives any maximum of the density on a bond between two like atoms of a non-metal or metalloid to those atoms.", "The remaining notes are on the crystal's structure and ground state.", "r²SCAN can make the volume of a compound of divalent Eu 5% too small.", "r²SCAN puts europium's filled 4f states too high, so the real gap may be much wider than r²SCAN's.", "r²SCAN can choose the wrong magnetic order, or give one to a crystal that really has none."], "caution": "The crystal's structure or ground state is in some doubt; see the notes after the results.", "values": {"mean_charges_e": {"Rb": 0.93, "Eu": 1.75, "Zr": 2.86, "F": -0.79}, "mean_basin_volumes_Å3": {"Rb": 28.0, "Eu": 18.5, "Zr": 9.6, "F": 16.5}}, "structure": {"cell": {"a": 7.203, "b": 11.366, "c": 8.781}, "sites": [["Rb", "4a", 0, 0, 0], ["Eu", "4c", 0, 0.3175, 0.25], ["Zr", "4c", 0, 0.7065, 0.25], ["F", "4c", 0, 0.5263, 0.25], ["F", "8f", 0, 0.2799, 0.5198], ["F", "8g", 0.1686, 0.859, 0.25], ["F", "8g", 0.2204, 0.152, 0.25]], "relaxed_in": "r²SCAN", "starting_structure": "a guess, made by putting other elements into another crystal's structure, and relaxing or resizing it with learned potentials"}, "ground_state": {"method": "r²SCAN", "program": "our DFT code", "energy_above_hull_meV_per_atom": 23, "magnetic_order": "ferromagnetic", "kind_of_order_is_decided_in_this_method": false}, "notes_on_the_results": {"notes": ["The basins leave out 4% of the cell, where the density is under 0.001 electrons per bohr³.", "The remaining notes are on the crystal's structure and ground state.", "The magnetic order is undecided, since the lowest states are too close to rank with confidence."]}, "run_times": {"this_property": ["Our DFT code, r²SCAN single point with Bader charges (20 atoms, 180 k-points, spin-polarised): 49 s on 16 vCPUs (Intel Xeon)."]}}